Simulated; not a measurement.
{"series": "Adsorption of the methylsilanes on TiN(111), with a full layer of O in the places of the next N, and H on one O in three", "what_changes": "the number of methyl groups", "about": "These values are gathered from the members' own records, and the series may have further members that aren't given here. A pair of members is compared in the methods that have both. The methods disagree on it if two put it in opposite orders, each by more than any stated margin, and it's otherwise too close to tell if one is within that margin. Signs are counted likewise. A percentage is null where the mean size is within the margin. Agreement between methods doesn't show that they're right.", "quantities": [{"quantity": "adsorption energy, in eV", "methods_and_checks": ["Plane-wave PAW DFT, with one adsorbate in a periodic slab's cell. A learned potential proposed the poses, r²SCAN+rVV10 relaxed the best, and the other functionals took its lowest structure, which they relaxed again on metals and left as it was elsewhere, so another form may be lower in them. Each value is for the lowest structure found in which the adsorbate stays whole, counted from the clean slab and the free adsorbate, and is negative for binding. A member that reacted in every start, or in effect in its lowest structure, is missing. Reactions weren't searched for and no barrier was calculated, so a member with no remark on a lower product may be only metastable too. Members can also differ in their cell, as each one's coverage shows, and unlike surfaces in their slab's thickness and in how fully they're ended."], "members": [{"member": "SiH4", "note": "1.1 per nm²; no bond to the surface; its class is unchecked against measurements", "r²SCAN+rVV10": -0.31, "rev-vdW-DF2": -0.29, "vdW-DF2": -0.32}, {"member": "SiHMe3", "note": "1.1 per nm²; no bond to the surface; its class is unchecked against measurements", "r²SCAN+rVV10": -0.51, "rev-vdW-DF2": -0.45, "vdW-DF2": -0.47}, {"member": "SiMe4", "note": "1.1 per nm²; no bond to the surface; its class is unchecked against measurements", "r²SCAN+rVV10": -0.53, "rev-vdW-DF2": -0.46, "vdW-DF2": -0.47}], "agreement": {"margin": 0.05, "all methods": {"on_each_member's_sign": {"agree": 3, "disagree": 0}, "on_each_pair's_order": {"agree": 2, "disagree": 0, "too_close_to_tell": 1}}, "rev-vdW-DF2 against r²SCAN+rVV10": {"on_each_member's_sign": {"agree": 3, "disagree": 0}, "on_each_pair's_order": {"agree": 2, "disagree": 0, "too_close_to_tell": 1}, "mean_difference": 0.05, "mean_absolute_difference_as_percent_of_the_mean_size": 11.1, "mean_absolute_difference_in_changes_between_members_as_percent_of_their_mean_size": 22.7}, "vdW-DF2 against r²SCAN+rVV10": {"on_each_member's_sign": {"agree": 3, "disagree": 0}, "on_each_pair's_order": {"agree": 2, "disagree": 0, "too_close_to_tell": 1}, "mean_difference": 0.03, "mean_absolute_difference_as_percent_of_the_mean_size": 8.1, "mean_absolute_difference_in_changes_between_members_as_percent_of_their_mean_size": 31.8}}}]}